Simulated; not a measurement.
{"title": "Diffusion of Cl through NiSi, as an interstitial", "series": ["Cl in silicides, between the sites", "Light impurities in NiSi, between the sites"], "method": "Plane-wave PAW DFT in VASP 6.6.1, in a neutral periodic cell of the ideal crystal, of fixed size, with no spin–orbit coupling. The supercells have no spin, though PBEsol tested the guest's main structures for a moment. The learned potentials PET-MAD-S 1.6 and PET-OMat-S 1.0 proposed structures and shaped the optimiser's steps, and give none of the values. r²SCAN relaxed them with quicker settings: a coarse 2×2×2 k-mesh, a smearing of 0.2 eV, a cutoff of 400 eV, and softer PAW datasets, some with fewer semicore shells. Those also gave the guest's force constants, by central differences with the host held still. Its final energies are single points at 500 eV, with the recommended or harder datasets, on a 5×5×5 mesh in the coarse mesh's density (Harris's energy), extrapolated from a smearing of 0.1 eV to none. For those each structure was given any symmetry that it had within 0.1 Å, and stretched to those datasets' lattice, which was relaxed at 800 eV. r²SCAN+rVV10, PBEsol and RPBE gave single points at those structures on the coarse mesh, stretched to each one's own lattice (for r²SCAN+rVV10 only to first order, by the pressure), and take r²SCAN's correction for the mesh and its force constants. Each relaxed its own gases and elements.", "search": "Between them the potentials found 90 forms and tried 270 paths. r²SCAN's runs on those that could matter numbered 107 for single points, 1 for relaxations and 12 for searches for saddles. Each new saddle that converged was followed down to its ends. Twenty random cases were searched again, harder and from another seed but with the same potentials. They gave no path that was over 0.02 eV (1%) lower. The guest may push out a host atom that stays near, but the crystal has no other defect. In a real film, grain boundaries are often much faster than the lattice.", "definitions": "A migration barrier is the highest saddle of the lowest path found on which the guest can travel without end in those directions, over its lowest form. Directions are on the conventional cell's three axes. The diffusivity is a lone interstitial's, from harmonic transition-state theory for each hop found, summed over the crystal's network of them. It counts only the guest's own vibrations, and leaves out the host's, tunnelling, recrossing, expansion, melting and changes of phase. The theory fails where a barrier is under a few kT, and an error of 0.1 eV is 0.75 decades at 400 °C. The activation energy and D₀ are those of the tangent to ln D against 1/kT. The permeability is the interstitials' steady flux times a film's thickness, with 1 bar of each named gas on one side and no guest on the other. It assumes a dilute solution, surfaces in equilibrium with the gases, and that no compound of the guest forms, so under a reactive gas it's only a coefficient, to be scaled down to the guest's real activity. A relaxation volume is the defect's swelling of the crystal at a fixed shape: the rise in the cell's pressure times its volume, over the bulk modulus for an even scaling of the perfect crystal. A free crystal's can differ much where the crystal is anisotropic or its atoms shift under pressure, and a small one even in sign. The strain energy is roughly what the even swelling would release, and hasn't been taken off.", "known_errors": "We found no sound measurement for this sort of guest and host, so these values are unchecked. In tests, a still finer mesh moved barriers by up to 0.04 eV (3%) in eight cases, harder datasets at 600 eV by up to 0.01 eV (1%) in six, and a self-consistent density by as much in five. The fine mesh's own correction can be 0.2 eV (about 10%), so the path that the coarse one chose may not be quite the lowest. The cell's size wasn't tested. Relaxation volumes come from the coarse mesh, and were up to 12% off for five interstitials, and probably about 20% for copper's vacancy, though one doubtful test gave 50%. A hop that seemed to lie well under the highest had only one single point, which can miss its top.", "doubts": ["Some of these results are doubtful; see the notes after them."], "host": {"name": "NiSi", "structure": "MnP type", "space_group": "Pnma (62)", "r²SCAN lattice constants, Å": [5.109, 3.343, 5.572], "r²SCAN bulk modulus, under a uniform stretch with no relaxation, GPa": 191, "supercell": "96 sites, about 11 Å or more from their images", "formation energy, eV per atom": {"r²SCAN": -0.48, "r²SCAN+rVV10": -0.49, "PBEsol": -0.59, "RPBE": -0.47}, "r²SCAN mean Bader charges, e": {"Ni": -0.55, "Si": 0.55}}, "traps": "In r²SCAN, the Ni vacancy binds this guest by 2.08 eV. That vacancy isn't a plain one: with the guest a host atom takes another element's site. In r²SCAN, the Si vacancy binds this guest by 3.93 eV. With vacancies in equilibrium, r²SCAN has at most about 10^-17 of the guests as interstitials at 400 °C. So a measured diffusivity would be that much lower, unless the guest moves faster with vacancies, which wasn't calculated. Such traps lower the effective diffusivity, but not the steady permeation by interstitials.", "values": {"migration barrier along [1 0 0], eV": {"static": {"r²SCAN": 1.65, "r²SCAN+rVV10": 1.65, "PBEsol": 1.38, "RPBE": 1.45}, "with zero-point energies": {"r²SCAN": 1.67, "r²SCAN+rVV10": 1.67, "PBEsol": 1.39, "RPBE": 1.47}}, "migration barrier within the (0 0 1) plane, eV": {"static": {"r²SCAN": 1.65, "r²SCAN+rVV10": 1.66, "PBEsol": 1.44, "RPBE": 1.47}, "with zero-point energies": {"r²SCAN": 1.67, "r²SCAN+rVV10": 1.67, "PBEsol": 1.44, "RPBE": 1.47}}, "migration barrier in all three dimensions, eV": {"static": {"r²SCAN": 1.66, "r²SCAN+rVV10": 1.67, "PBEsol": 1.44, "RPBE": 1.47}, "with zero-point energies": {"r²SCAN": 1.67, "r²SCAN+rVV10": 1.67, "PBEsol": 1.44, "RPBE": 1.47}}, "agreement": "r²SCAN, r²SCAN+rVV10, PBEsol and RPBE put the lowest static barrier from 1.38 to 1.65 eV, a spread of 16% of r²SCAN's value.", "diffusivity in the fastest direction": {"direction, in r²SCAN at 400 °C": "along [0 1 0]", "log₁₀ D, with D in m²/s": {"100 °C": {"r²SCAN": -28.9, "r²SCAN+rVV10": -29.0, "PBEsol": -25.6, "RPBE": -26.4}, "400 °C": {"r²SCAN": -19.0, "r²SCAN+rVV10": -19.0, "PBEsol": -17.3, "RPBE": -17.7}, "800 °C": {"r²SCAN": -14.4, "r²SCAN+rVV10": -14.4, "PBEsol": -13.5, "RPBE": -13.6}}, "activation energy at 400 °C, eV": {"r²SCAN": 1.65, "r²SCAN+rVV10": 1.65, "PBEsol": 1.38, "RPBE": 1.47}, "log₁₀ D₀ at 400 °C, with D₀ in m²/s": {"r²SCAN": -6.7, "r²SCAN+rVV10": -6.6, "PBEsol": -7.0, "RPBE": -6.7}}, "diffusivity in the slowest direction": {"direction, in r²SCAN at 400 °C": "along [1 0 0]", "log₁₀ D, with D in m²/s": {"100 °C": {"r²SCAN": -29.3, "r²SCAN+rVV10": -29.3, "PBEsol": -26.3, "RPBE": -26.6}, "400 °C": {"r²SCAN": -19.3, "r²SCAN+rVV10": -19.3, "PBEsol": -17.6, "RPBE": -17.9}, "800 °C": {"r²SCAN": -14.7, "r²SCAN+rVV10": -14.7, "PBEsol": -13.5, "RPBE": -13.8}}, "activation energy at 400 °C, eV": {"r²SCAN": 1.65, "r²SCAN+rVV10": 1.65, "PBEsol": 1.45, "RPBE": 1.45}, "log₁₀ D₀ at 400 °C, with D₀ in m²/s": {"r²SCAN": -7.0, "r²SCAN+rVV10": -7.0, "PBEsol": -6.8, "RPBE": -7.0}}, "log₁₀ of the permeability in the fastest direction, in atoms m⁻¹ s⁻¹": {"under Cl₂": {"100 °C": {"r²SCAN": -67.8, "r²SCAN+rVV10": -66.6, "PBEsol": -62.9, "RPBE": -64.3}, "400 °C": {"r²SCAN": -29.6, "r²SCAN+rVV10": -28.9, "PBEsol": -27.1, "RPBE": -27.8}, "800 °C": {"r²SCAN": -11.9, "r²SCAN+rVV10": -11.4, "PBEsol": -10.4, "RPBE": -10.7}}, "under HCl and H₂": {"100 °C": {"r²SCAN": -81.1, "r²SCAN+rVV10": -79.8, "PBEsol": -75.7, "RPBE": -76.7}, "400 °C": {"r²SCAN": -37.2, "r²SCAN+rVV10": -36.5, "PBEsol": -34.3, "RPBE": -34.8}, "800 °C": {"r²SCAN": -16.8, "r²SCAN+rVV10": -16.3, "PBEsol": -15.1, "RPBE": -15.3}}}}, "the lowest form, in r²SCAN": {"form": "The guest is on a site of Si, 0.07 Å from its centre. An atom of Si (2.6 Å from the guest) stands on a site of Ni. An atom of Ni (3.0 Å from the guest) lies off the sites, or shares one.", "guest's nearest atoms' distances, Å": {"Ni": [2.34, 2.45, 2.45, 2.52, 2.52, 3.0], "Si": [2.64, 2.76, 2.76]}, "guest's Bader charge, e": -0.58, "guest's Bader volume, Å³": 15.6, "quanta of the guest's vibrations, meV": [20, 21, 26], "relaxation volume, Å³": 24.7, "strain energy of the fixed cell, eV": 0.32, "atoms around the guest (x y z from it, Å)": "Ni -0.95 0.00 -2.14; Ni -1.08 1.72 1.37; Ni -1.08 -1.72 1.37; Ni 1.54 1.84 0.75; Ni 1.54 -1.84 0.75; Si 1.80 0.00 -1.93; Si -1.95 1.73 -0.91; Si -1.95 -1.73 -0.91; Ni 3.00 0.00 -0.06; Si 2.44 0.00 2.06; Si -2.62 0.00 1.94; Si -0.09 -3.34 0.06; Si -0.09 3.34 0.06; Si 0.65 1.70 2.88; Si 0.65 -1.70 2.88; Si 0.69 1.82 -2.81; Si 0.69 -1.82 -2.81"}, "the highest saddle for travel along [1 0 0], in r²SCAN": {"on a hop in which": "the guest moves 2.27 Å, an atom of Si moves 1.73 Å and an atom of Si moves 1.58 Å", "form": "The guest lies 1.29 Å from the nearest site, which is one of Si. Sites with no atom of their own within 0.7 Å: Si (1.3 Å from the guest), Si (2.1 Å from the guest). An atom of Si (2.1 Å from the guest) lies off the sites, or shares one. An atom of Si (2.7 Å from the guest) lies off the sites, or shares one.", "guest's nearest atoms' distances, Å": {"Ni": [2.03, 2.07], "Si": [2.12, 2.63]}, "guest's Bader charge, e": -0.8, "guest's Bader volume, Å³": 14.6, "quanta of the guest's vibrations, meV": [30, 43, 53], "relaxation volume, Å³": 25.7, "strain energy of the fixed cell, eV": 0.34, "atoms around the guest (x y z from it, Å)": "Ni -1.53 -1.31 0.32; Ni 1.63 -1.14 -0.57; Si -0.16 1.56 -1.44; Si 2.39 0.77 0.80; Si 0.28 -0.99 2.50; Ni -1.17 0.87 2.44; Si -0.26 -2.63 -1.10; Ni -1.28 2.60 0.28; Ni 1.48 2.59 -0.41; Si -2.83 0.78 0.86; Si -2.15 -0.97 -1.95; Si 0.47 2.50 1.77; Ni 1.51 0.79 -2.66; Ni 1.43 0.83 3.02"}, "the highest saddle for travel within the (0 0 1) plane, in r²SCAN": {"on a hop in which": "an atom of Si moves 1.91 Å and an atom of Si moves 1.84 Å", "form": "The guest is on a site of Si, 0.43 Å from its centre. Site with no atom of its own within 0.7 Å: Si (3.7 Å from the guest). An atom of Si (2.6 Å from the guest) lies off the sites, or shares one. An atom of Si (3.8 Å from the guest) lies off the sites, or shares one.", "guest's nearest atoms' distances, Å": {"Ni": [2.18, 2.2, 2.55, 2.63, 2.71, 2.75], "Si": [2.61, 2.7]}, "guest's Bader charge, e": -0.57, "guest's Bader volume, Å³": 14.9, "quanta of the guest's vibrations, meV": [20, 28, 36], "relaxation volume, Å³": 25.1, "strain energy of the fixed cell, eV": 0.33, "atoms around the guest (x y z from it, Å)": "Ni 1.12 -1.47 1.16; Ni -1.61 -1.42 0.46; Ni -1.74 0.27 -1.84; Si -0.34 2.10 -1.52; Ni 1.07 2.15 1.07; Si 2.01 -1.39 -1.14; Ni 1.06 0.27 -2.48; Ni -1.59 2.21 0.40; Si -2.52 0.39 1.63; Si 0.06 -3.03 -0.20; Si -0.66 -1.39 2.64; Si 2.00 2.07 -1.19; Si 2.64 0.37 1.66; Ni 0.95 0.33 3.12; Si -0.64 2.06 2.56; Si -0.68 -1.38 -3.08"}, "the highest saddle for travel in all three dimensions, in r²SCAN": {"on a hop in which": "the guest moves 1.52 Å", "form": "The guest lies 1.2 Å from the nearest site, which is one of Si. Site with no atom of its own within 0.7 Å: Si (1.2 Å from the guest). An atom of Si (2.5 Å from the guest) lies off the sites, or shares one.", "guest's nearest atoms' distances, Å": {"Ni": [2.1, 2.22, 2.34], "Si": [2.47, 2.49]}, "guest's Bader charge, e": -0.69, "guest's Bader volume, Å³": 14.7, "quanta of the guest's vibrations across the path, meV": [25, 46], "relaxation volume, Å³": 24.7, "strain energy of the fixed cell, eV": 0.32, "atoms around the guest (x y z from it, Å)": "Ni -0.59 2.01 0.20; Ni -0.49 -2.17 0.07; Ni -0.48 0.00 2.29; Si -2.34 -0.02 0.78; Si 0.60 -1.46 -1.93; Si 1.20 1.76 1.73; Ni 2.08 1.76 -0.49; Si 1.21 -1.86 1.71; Ni 2.19 -1.87 -0.47; Si -1.38 1.70 -2.07; Si 2.98 -0.04 0.70; Si -1.67 -1.75 -2.18; Ni -0.46 -0.05 -3.35; Ni 2.15 -0.09 -2.70"}, "path": {"about": "These hops can be repeated without end, with any steps between forms that differ by under 0.35 Å, which are taken to have no barrier and aren't listed. Energies here are r²SCAN's with the quicker settings, which can be 0.1 eV or more off, over form A, which is the lowest. A form with no energy wasn't fully relaxed in DFT, and its shape may be a learned potential's. A is in none of these hops, so the barrier includes their forms' height over it, and reaching them from A may cost more.", "forms": {"A": {"energy, eV": 0.0, "form": "The guest is on a site of Si, 0.07 Å from its centre. An atom of Si (2.6 Å from the guest) stands on a site of Ni. An atom of Ni (3.0 Å from the guest) lies off the sites, or shares one.", "guest's nearest atoms' distances, Å": {"Ni": [2.34, 2.45, 2.45, 2.52, 2.52, 3.0], "Si": [2.64, 2.76, 2.76]}}, "B": {"energy, eV": null, "form": "The guest lies 0.77 Å from the nearest site, which is one of Ni. Site with no atom of its own within 0.7 Å: Ni (0.8 Å from the guest). An atom of Ni (2.6 Å from the guest) lies off the sites, or shares one.", "guest's nearest atoms' distances, Å": {"Ni": [2.2, 2.6], "Si": [2.26, 2.26, 2.53, 2.63]}}, "C": {"energy, eV": null, "form": "The guest is on a site of Si, 0.55 Å from its centre. An atom of Si (2.4 Å from the guest) lies off the sites, or shares one.", "guest's nearest atoms' distances, Å": {"Ni": [2.15, 2.16, 2.61, 2.7], "Si": [2.36, 2.64]}}, "D": {"energy, eV": null, "form": "The guest lies 1.58 Å from the nearest site, which is one of Si. Site with no atom of its own within 0.7 Å: Si (1.6 Å from the guest). An atom of Si (2.7 Å from the guest) lies off the sites, or shares one.", "guest's nearest atoms' distances, Å": {"Ni": [2.15, 2.21, 2.21], "Si": [2.18, 2.73]}}, "E": {"energy, eV": null, "form": "The guest lies 1.62 Å from the nearest site, which is one of Si. Site with no atom of its own within 0.7 Å: Si (1.8 Å from the guest). An atom of Si (2.8 Å from the guest) lies off the sites, or shares one.", "guest's nearest atoms' distances, Å": {"Si": [2.13], "Ni": [2.15, 2.19, 2.22]}}, "F": {"energy, eV": null, "form": "The guest lies 0.84 Å from the nearest site, which is one of Si. Site with no atom of its own within 0.7 Å: Si (0.8 Å from the guest). An atom of Si (2.3 Å from the guest) lies off the sites, or shares one.", "guest's nearest atoms' distances, Å": {"Ni": [2.12, 2.18, 2.18], "Si": [2.34, 2.61]}}}, "hops": [{"from": "B", "to": "C", "in which": "an atom of Ni moves 1.68 Å, an atom of Si moves 1.41 Å and the guest moves 1.38 Å", "top, eV": 1.49}, {"from": "C", "to": "D", "in which": "the guest moves 1.52 Å", "top, eV": 1.63}, {"from": "E", "to": "F", "in which": "an atom of Si moves 1.49 Å", "top, eV": 1.51}, {"from": "F", "to": "E", "in which": "an atom of Si moves 1.49 Å", "top, eV": 1.51}, {"from": "D", "to": "C", "in which": "the guest moves 1.52 Å", "top, eV": 1.63}, {"from": "C", "to": "B", "in which": "an atom of Ni moves 1.68 Å, an atom of Si moves 1.41 Å and the guest moves 1.38 Å", "top, eV": 1.49}]}, "notes_on_the_results": {"doubts": ["The fixed cell holds 0.32 eV of strain with the lowest interstitial, and in a larger one its energy would probably be lower by half of that or more.", "The fixed cell holds 0.34 eV of strain with the highest saddle, and in a larger one its energy would probably be lower by half of that or more.", "The fixed cell holds 0.33 eV of strain with the highest saddle of a further direction, and in a larger one its energy would probably be lower by half of that or more.", "The fixed cell holds 0.32 eV of strain with the highest saddle of a further direction, and in a larger one its energy would probably be lower by half of that or more.", "At a limiting saddle it's mostly the host's atoms that move, so its prefactor assumes a quantum of 20 meV for them.", "A hop for a further direction lies only a little under the highest by a single point, and its saddle wasn't converged, so that barrier might be higher."]}, "run_times": ["a perfect crystal, relaxed in r²SCAN in VASP, 4 runs (1 to 8 atoms): 64 to 976 s each on 32 vCPUs (AMD EPYC, Intel Xeon).", "a perfect crystal, relaxed in PBEsol in VASP, 3 runs (1 to 8 atoms): 35 to 882 s each on 32 vCPUs (AMD EPYC, Intel Xeon).", "a perfect crystal, relaxed in RPBE in VASP, 3 runs (1 to 8 atoms): 33 to 1,000 s each on 32 vCPUs (AMD EPYC, Intel Xeon).", "a perfect crystal, relaxed in r²SCAN+rVV10 in VASP, 3 runs (1 to 8 atoms): 77 to 1,468 s each on 32 vCPUs (AMD EPYC, Intel Xeon).", "a reference gas, relaxed in r²SCAN in VASP, with its vibrations, 3 runs (2 atoms): 197 to 272 s each on 16 vCPUs (AMD EPYC).", "a reference gas, relaxed in PBEsol in VASP, with its vibrations, 3 runs (2 atoms): 118 to 195 s each on 16 vCPUs (AMD EPYC).", "a reference gas, relaxed in RPBE in VASP, with its vibrations, 3 runs (2 atoms): 90 to 118 s each on 16 vCPUs (AMD EPYC).", "a reference gas, relaxed in r²SCAN+rVV10 in VASP, with its vibrations, 3 runs (2 atoms): 550 to 918 s each on 16 vCPUs (AMD EPYC).", "single points in r²SCAN and r²SCAN+rVV10 in VASP, with Bader charges by critic2, and r²SCAN's levels on the fine mesh, 8 runs (96 to 97 atoms): 1,907 to 4,980 s each on 32 vCPUs (AMD EPYC, Intel Xeon).", "a PBEsol single point in VASP, on the coarse mesh, 8 runs (96 to 97 atoms): 294 to 624 s each on 16 vCPUs (AMD EPYC, Intel Xeon).", "a RPBE single point in VASP, on the coarse mesh, 8 runs (96 to 97 atoms): 545 to 704 s each on 16 vCPUs (AMD EPYC, Intel Xeon).", "a search for forms and paths with the learned potential PET-MAD-S 1.6, which only proposes structures (97 atoms): 2,025 s on 8 vCPUs (AMD EPYC).", "a search for forms and paths with the learned potential PET-OMat-S 1.0, which only proposes structures (97 atoms): 1,501 s on 8 vCPUs (AMD EPYC).", "the choice of the next runs, with any further paths from the learned potential PET-MAD-S 1.6, 13 runs: 3 to 294 s each on 4 vCPUs (AMD EPYC, Intel Xeon).", "a r²SCAN single point in VASP, to screen a proposed structure, 107 runs (97 atoms): 437 to 2,307 s each on 16 vCPUs (AMD EPYC, Intel Xeon).", "a r²SCAN relaxation in VASP, with the guest's force constants (97 atoms): 1,957 s on 32 vCPUs (AMD EPYC).", "a r²SCAN search for a saddle in VASP, with the guest's force constants and a descent to its ends, 12 runs (97 atoms): 3,924 to 7,581 s each on 32 vCPUs (AMD EPYC, Intel Xeon).", "PBEsol single points in VASP, with and without spin, 2 runs (97 atoms): 935 to 1,006 s each on 16 vCPUs (AMD EPYC)."]}